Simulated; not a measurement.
{"formula": "FrBr2", "space_group": "I4/mmm", "property": "relaxed structure and formation energy", "method": {"name": "r²SCAN+rVV10", "program": "dft", "known_error": "On compounds with a large volume per atom in our tests, it missed measured formation enthalpies by 0.06 eV per atom and volumes by 1.7% on average."}, "notes": ["The values with spin–orbit coupling rest on a further run, with no atom moved. All the others leave it out.", "The hull is built from a list of measured and predicted phases of these elements, in the same method. Most of those were relaxed by a learned potential and then loosely by DFT, which in a few left the potential's cell as it was.", "A label such as Br1 counts that element's sites, in the structure's order.", "Nearly all the compounds of Fr from which the hull is built are copies of like elements' compounds, so a missing competing phase is likelier than usual.", "Francium has no stable isotope, so this crystal is radioactive.", "The gap of a halide in r²SCAN+rVV10 is typically 25 to 35% too narrow, by our tests."], "structure": {"cell": {"a": 4.938, "c": 21.842}, "sites": [["Fr", "4e", 0, 0, 0.1422], ["Br", "4e", 0, 0, 0.3089], ["Br", "4e", 0, 0, 0.4427]], "relaxed_in": "r²SCAN+rVV10", "before_relaxation": {"source": "a guess, made by putting other elements into another crystal's structure, with its cell estimated from like compounds, by learned potentials and a fit to DFT's volumes", "space_group": "P-1", "cell": {"a": 5.038, "b": 5.052, "c": 11.621, "alpha": 84.41, "beta": 77.48, "gamma": 89.89}, "sites": [["Fr", "2i", 0.1422, 0.1635, 0.2035], ["Br", "2i", 0.3179, 0.3114, 0.8759], ["Br", "2i", 0.4478, 0.4406, 0.6102]]}}, "values": {"formation_energy_eV_per_atom": -1.345, "energy_above_hull_meV_per_atom": 30, "band_gap_eV": 2.12, "gap_is_direct": false, "least_direct_gap_eV": 2.14, "density_g_per_cm3": 4.77, "volume_Å3_per_atom": 44.39, "magnetic_order": "none", "formation_energy_with_spin_orbit_eV_per_atom": -1.344, "band_gap_with_spin_orbit_eV": 2.04, "least_direct_gap_with_spin_orbit_eV": 2.04, "dimensions_of_bonding": 3, "is_polar": false, "nearest_neighbours_Å": {"Br–Br": 2.5, "Fr–Br": 3.64}, "neighbours": {"Fr": "9 Br (1 at 3.64, 4 at 3.65 and 4 at 3.95 Å)", "Br1": "1 Br at 2.92 Å and 5 Fr (1 at 3.64 and 4 at 3.65 Å)", "Br2": "2 Br at 2.50 and 2.92 Å (180° apart) and 4 Fr at 3.95 Å"}, "lowest_mixture_of_other_formulas": [{"formula": "FrBr3", "space_group": "Pnma", "share_of_atoms": 0.667, "formation_energy_eV_per_atom": -1.066, "structure_is_by_analogy": true}, {"formula": "FrBr", "space_group": "Pm-3m", "share_of_atoms": 0.333, "formation_energy_eV_per_atom": -1.992, "structure_is_by_analogy": true}], "energy_above_that_mixture_meV_per_atom": 30}, "notes_on_the_results": {"notes": ["DFT reaches this structure both by itself and after a learned potential has taken the relaxation's first steps. No distortion of lower symmetry was looked for, except any that an order of spins or orbitals brings, so the crystal may be unstable against one.", "The crystal's relaxation began in space group P-1 with 6 atoms in the primitive cell, and ended within 0.03 Å of the higher symmetry of space group I4/mmm.", "The formation energy is relative to bcc Fr (a calculated form, as the solid has never been made) and solid Br₂.", "Another structure of this formula, one built by analogy with a form of CsBr₂, in space group C2/m, is level with the crystal, and has nearly the same volume.", "No moments survive from a start with parallel spins.", "The band gap is indirect, from a point near k = (0.22, 0.01, 1) to the zone-boundary point k = (0, 0, 1). At their nearest, the two edges' k-points lie 0.28 Å⁻¹ apart. The least direct gap lies at the zone-boundary point k = (0, 0, 1). Here k is in the reciprocal axes of the conventional cell."]}, "run_times": {"relaxation_and_ground_state": ["The learned potential PET-MAD, first guess at the structure, which DFT may not use (6 atoms): 11 s on 4 vCPUs (Intel Xeon).", "r²SCAN+rVV10 single point, 3 runs (6 atoms): from 18 s (32 k-points) to 59 s (40 k-points, spin-polarised) on 4 vCPUs (AMD EPYC), summing to 2.1 min.", "r²SCAN+rVV10 relaxation, 3 runs (6 atoms): from 9 s (32 k-points, 2 steps) to 67 s (50 k-points, 11 steps) on 16 vCPUs (AMD EPYC), summing to 2.1 min.", "r²SCAN+rVV10 relaxation (6 atoms, 24 k-points, 10 steps): 2.5 min on 4 vCPUs (AMD EPYC).", "r²SCAN+rVV10 single point with band energies (6 atoms, 50 k-points, bands at 155 k-points): 11 s on 16 vCPUs (Intel Xeon).", "r²SCAN+rVV10 single point with band energies, 3 runs (6 atoms, 50 k-points): from 23 s (bands at 15 k-points) to 27 s (bands at 45 k-points) on 4 vCPUs (AMD EPYC), summing to 76 s.", "r²SCAN+rVV10+SOC single point with band energies (6 atoms, 32 k-points, bands at 15 k-points): 21 s on 16 vCPUs (AMD EPYC).", "Together these used 66 vCPU-minutes."]}}